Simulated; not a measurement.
{"material": "Fm-3m PrH₂(111) on Fm-3m Ar(111)", "family": "metals on semiconductors and insulators", "design": {"substrate": "Ar", "film": "PrH2", "fit": 1}, "method": "One abrupt interface between two stoichiometric slabs in vacuum, at 0 K, with the film strained to the substrate. Indices are on the axes of each space group's standard setting. Each crystal was relaxed beforehand in r²SCAN+rVV10 in VASP. The learned potential PET-MAD ranked its faces and endings, and with D3 chose the arrangement, and but for magnetic metals and some other magnets set the film's thinning and inner displacements and each slab's far face, which DFT holds as they are. r²SCAN+rVV10 in our DFT code (PAW, 480 eV, dipole correction) relaxed up to 6 Å on each side of the interface, and the same atoms of each slab alone, for up to three pairs of endings. The values are those of the pair with the highest work of separation less the cost of its two cuts, which is the potential's less what the bare slabs gain in DFT. Band edges are those of the unstrained bulk crystals in HSE06, plus any spin–orbit shift from r²SCAN in VASP, lined up by the atoms' potentials in each slab's middle, and followed to the interface along any field there.", "check_against_measurements": {"summary": "The barriers were compared with published measurements on 249 pairs, whatever face was measured and with a pair's two barriers related by its measured gap, and were 0.45 eV off for electrons and 0.53 for holes (root mean square), with the largest misses on wide gaps. Their differences between two substrates under one metal beat predicting none, though for electrons only narrowly without the gaps of over 5 eV, but those between two metals on one substrate didn't: they were 0.44 eV off against 0.38, though 70% of those measured at 0.2 eV or more had the right sign. The works were compared with those of 62 pairs, mostly from liquid drops on ceramics or glass and then raised by 28% (the median by which the solid metals' calculated surface energies exceed their liquids' measured surface tensions), and were 0.76 J/m² too high on average, most of all on nitrides, SiC and diamond, and their differences were worse than predicting none (1.04 against 0.54 J/m²). The dipole is unchecked. Where two metals' barriers were calculated to differ by 0.65 eV or more, the measured difference was typically a third of that, so a ranking of metals is the calculation's, and may not hold in real contacts. The 25 electron barriers that were calculated at 0.6 eV or less, with 1.5 eV or more for holes, were 0.5 eV too low on average. About a fifth of the library was added after this comparison: most of its magnets, ordered alloys and semimetals, every crystal of over 24 atoms, and those with Pr, Nd or a noble gas. Eleven electron barriers with those metals, seven of them Cr's, were then 0.77 eV off, or 0.43 without Cr on BN, which was 2.2 eV too low. Three more were stopped unfinished.", "properties": {"electron barrier": {"bar": "missed, with an error in a change of substrate of 0.63 eV, against a bar of 0.40 and 1.31 for predicting no change", "least_change_taken_as_resolved": "0.65 eV"}, "hole barrier": {"bar": "missed, with an error in a change of substrate of 0.80 eV, against a bar of 0.40 and 1.71 for predicting no change", "least_change_taken_as_resolved": "0.8 eV"}}, "failed": {"a barrier's change between two metals on one substrate": "an error of 0.44 eV, against a bar of 0.40 and 0.38 for predicting no change", "work of separation": "an error in a change of 1.04 J/m², against a bar of 0.45 and 0.54 for predicting no change"}}, "known_limit": "Against measurements of liquid metals on crystals with a gap, this method's works of separation did worse than predicting no change. They are those of ideal, clean faces, and can be many times the measured ones, above all on diamond, SiC and nitrides. Our DFT code often warns that a k-mesh, which is shifted off Γ, lacks the crystal's symmetry. For 107 bulk crystals with that warning, the HSE06 gaps were within 0.1 eV of VASP's. Its effect on the slabs is untested.", "warnings": ["The 4f electrons of Pr are held in the core, as for a trivalent atom, by pslibrary's PAW files with an added f projector that was set by agreement with VASP.", "Nothing tests how far the two crystals would react in time, or whether this interface could be grown. Other faces, endings or oxygen contents can give very different values."], "substrate": {"formula": "Ar", "space_group": "Fm-3m", "lattice_lengths_A": [5.176, 5.176, 5.176], "face": "(111)", "cells_in_the_ending": 1, "outer_planes_before_relaxing": "Ar, Ar at 3.0 Å", "hse06_gap_eV": 10.41, "r2scan_rvv10_gap_without_spin_orbit_coupling_eV": 9.53, "spin_orbit_coupling_included": false, "bare_ionisation_energy_eV": 10.9, "bare_electron_affinity_eV": 0.49}, "film": {"formula": "PrH2", "space_group": "Fm-3m", "lattice_lengths_A": [5.542, 5.542, 5.542], "face": "(111)", "cells_in_the_ending": 1, "outer_planes_before_relaxing": "H, Pr at 0.8 Å, H at 1.6 Å", "on_the_relaxed_bare_face": "each element's outermost atom lies at a depth of 0.0 Å for H and 1.0 Å for Pr", "note": "The lattice lengths are the unstrained crystal's, and the bare levels the strained film's.", "bare_work_function_eV": 3.02}, "fit": "12 cells of PrH₂(111) on 13 of Ar(111), with [1-21] along [3-41], in 150.8 Å² and 235 atoms; the film is strained by −2.8% and −2.8% in the plane and +1.6% along its normal", "values": {"electron_barrier_eV": 2.23, "hole_barrier_eV": 8.18, "work_of_separation_J_per_m2": 0.13, "shortest_distance_across_A": 3.26, "interface_dipole_eV": 0.3}, "standard_errors": {}, "definitions": {"electron_barrier_eV": "The substrate's conduction edge less the Fermi level.", "hole_barrier_eV": "The Fermi level less the substrate's valence edge.", "work_of_separation_J_per_m2": "The energy to part the interface into two relaxed slabs, with the film still strained.", "shortest_distance_across_A": "The shortest distance between an atom of the substrate and one of the film.", "interface_dipole_eV": "How far joining raises the film's levels against the substrate's, from where a common vacuum level puts them."}, "search": ["the learned potential PET-MAD, with D3's dispersion, relaxed 32 placings, and has a work of separation of 0.12 J/m² for this one", "PrH₂ ends, before relaxing and in one cell of its face, in H, Pr at 0.8 Å, H at 1.6 Å", "the potential has no spin, and was given La in place of Pr"], "other_endings": [], "bonding": "shortest distance across 3.26 Å (H–Ar, the film's atom first); contacts within 1.17 times their covalent radii and 0.7 Å of both atoms' shortest: Pr–Ar 1.3 per nm² at 3.56–3.60 Å", "structure": {"cell_A": [[-3.66, 12.68, 0.0], [-9.151, -9.51, 0.0], [0.0, 0.0, 48.0]], "symbols": "Ar Ar Ar Ar Ar Ar Ar Ar Ar Ar Ar Ar Ar Ar Ar Ar Ar Ar Ar Ar Ar Ar Ar Ar Ar Ar Ar Ar Ar Ar Ar Ar Ar Ar Ar Ar Ar Ar Ar Ar Ar Ar Ar Ar Ar Ar Ar Ar Ar Ar Ar Ar Ar Ar Ar Ar Ar Ar Ar Ar Ar Ar Ar Ar Ar Ar Ar Ar Ar Ar Ar Ar Ar Ar Ar Ar Ar Ar Ar Ar Ar Ar Ar Ar Ar Ar Ar Ar Ar Ar Ar H Pr H H Pr H H Pr H H Pr H H Pr H H Pr H H Pr H H Pr H H Pr H H Pr H H Pr H H Pr H H Pr H H Pr H H Pr H H Pr H H Pr H H Pr H H Pr H H Pr H H Pr H H Pr H H Pr H H Pr H H Pr H H Pr H H Pr H H Pr H H Pr H H Pr H H Pr H H Pr H H Pr H H Pr H H Pr H H Pr H H Pr H H Pr H H Pr H H Pr H H Pr H H Pr H H Pr H H Pr H H Pr H H Pr H H Pr H H Pr H", "substrate_atoms": 91, "positions_from_the_learned_potential_A": [[-7.35, -6.35, 7.31], [-5.53, -5.3, 10.4], [-7.32, -4.23, 13.54], [-7.32, -6.34, 16.53], [-5.49, -5.28, 19.52], [-7.0, -3.94, 22.7], [-7.42, -5.68, 25.77], [-9.18, -3.18, 7.31], [-7.36, -2.13, 10.4], [-9.15, -1.06, 13.54], [-9.15, -3.17, 16.53], [-7.32, -2.11, 19.52], [-8.89, -0.9, 22.58], [-9.55, -2.87, 25.71], [-11.01, -0.01, 7.31], [-9.19, 1.04, 10.4], [-10.98, 2.11, 13.54], [-10.98, -0.0, 16.53], [-9.15, 1.06, 19.52], [-10.91, 2.26, 22.48], [-10.65, 0.4, 25.44], [-5.52, -3.18, 7.31], [-3.7, -2.13, 10.4], [-5.49, -1.06, 13.54], [-5.49, -3.17, 16.53], [-3.66, -2.11, 19.52], [-5.17, -0.78, 22.69], [-4.95, -3.04, 25.59], [-7.35, -0.01, 7.31], [-5.53, 1.04, 10.4], [-7.32, 2.11, 13.54], [-7.32, -0.0, 16.53], [-5.49, 1.06, 19.52], [-7.18, 2.25, 22.71], [-7.06, -0.22, 25.73], [-9.18, 3.16, 7.31], [-7.36, 4.21, 10.4], [-9.15, 5.28, 13.54], [-9.15, 3.17, 16.53], [-7.32, 4.23, 19.52], [-9.11, 5.43, 22.51], [-9.03, 3.4, 25.54], [-3.69, -0.01, 7.31], [-1.87, 1.04, 10.4], [-3.66, 2.11, 13.54], [-3.66, -0.0, 16.53], [-1.83, 1.06, 19.52], [-3.44, 2.3, 23.35], [-3.34, 0.11, 26.35], [-5.52, 3.16, 7.31], [-3.7, 4.21, 10.4], [-5.49, 5.28, 13.54], [-5.49, 3.17, 16.53], [-3.66, 4.23, 19.52], [-5.35, 5.28, 22.58], [-5.59, 2.99, 26.15], [-7.35, 6.33, 7.31], [-5.53, 7.38, 10.4], [-7.32, 8.45, 13.54], [-7.32, 6.34, 16.53], [-5.49, 7.4, 19.52], [-7.03, 8.54, 22.57], [-7.43, 6.4, 25.47], [-0.03, -0.01, 7.31], [-11.02, 4.21, 10.4], [-9.15, -7.4, 13.54], [0.0, 0.0, 16.53], [-10.98, 4.23, 19.52], [-8.99, -7.14, 22.72], [-8.91, -8.92, 25.85], [-1.86, 3.16, 7.31], [-9.19, -5.3, 10.4], [-1.83, 5.28, 13.54], [-1.83, 3.17, 16.53], [-9.15, -5.28, 19.52], [-1.64, 5.41, 22.63], [-2.02, 3.55, 26.37], [-3.69, 6.33, 7.31], [-11.02, -2.13, 10.4], [-3.66, 8.45, 13.54], [-3.66, 6.34, 16.53], [-10.98, -2.11, 19.52], [-3.47, 8.51, 22.65], [-3.99, 6.49, 25.69], [-5.52, 9.5, 7.31], [-3.7, 10.55, 10.4], [-1.83, -1.06, 13.54], [-5.49, 9.51, 16.53], [-3.66, 10.57, 19.52], [-1.64, -0.87, 22.71], [-4.98, 9.96, 25.71], [-11.64, 2.13, 40.69], [-8.59, 5.29, 39.66], [-10.11, 3.71, 38.81], [-8.59, 5.29, 37.34], [-10.11, 3.7, 36.39], [-11.64, 2.12, 35.47], [-10.12, 3.7, 33.96], [-11.64, 2.12, 33.04], [-8.59, 5.29, 32.11], [-11.65, 2.11, 30.63], [-8.59, -8.46, 29.77], [-10.12, 3.71, 28.78], [-7.06, 6.88, 40.69], [-4.01, 10.05, 39.66], [-5.53, 8.47, 38.81], [-4.01, 10.05, 37.34], [-5.54, 8.46, 36.39], [-7.06, 6.88, 35.47], [-5.54, 8.46, 33.96], [-7.06, 6.87, 33.05], [-4.02, 10.05, 32.1], [-7.07, 6.87, 30.63], [-4.02, -3.69, 29.79], [-5.56, 8.45, 28.8], [-7.98, 3.18, 40.69], [-4.93, 6.35, 39.66], [-6.45, 4.77, 38.81], [-4.93, 6.35, 37.34], [-6.45, 4.76, 36.39], [-7.98, 3.18, 35.47], [-6.45, 4.76, 33.96], [-7.98, 3.18, 33.04], [-4.93, 6.35, 32.11], [-7.99, 3.17, 30.63], [-8.59, 5.29, 29.78], [-6.46, 4.78, 28.8], [-8.89, -0.52, 40.69], [-5.84, 2.65, 39.66], [-7.36, 1.07, 38.81], [-5.84, 2.65, 37.34], [-7.37, 1.06, 36.39], [-8.89, -0.52, 35.47], [-7.37, 1.06, 33.96], [-8.89, -0.52, 33.05], [-5.85, 2.65, 32.09], [-8.9, -0.52, 30.63], [-9.51, 1.59, 29.76], [-7.38, 1.07, 28.8], [-3.4, 7.94, 40.69], [-9.5, 1.59, 39.66], [-11.02, 0.02, 38.81], [-9.5, 1.59, 37.34], [-11.03, 0.01, 36.39], [-3.4, 7.93, 35.47], [-11.03, 0.01, 33.96], [-3.4, 7.93, 33.05], [-9.51, 1.59, 32.1], [-3.4, 7.93, 30.63], [-4.02, 10.03, 29.77], [-11.04, -0.01, 28.78], [-4.32, 4.24, 40.69], [-10.42, -2.1, 39.66], [-2.79, 5.83, 38.81], [-10.42, -2.1, 37.34], [-2.79, 5.82, 36.39], [-4.32, 4.24, 35.47], [-2.8, 5.82, 33.96], [-4.32, 4.23, 33.04], [-10.42, -2.1, 32.11], [-4.31, 4.23, 30.61], [-4.93, 6.35, 29.78], [-2.8, 5.83, 28.81], [-5.23, 0.54, 40.69], [-2.18, 3.71, 39.66], [-3.7, 2.13, 38.81], [-2.18, 3.71, 37.34], [-3.71, 2.12, 36.39], [-5.23, 0.54, 35.47], [-3.71, 2.12, 33.96], [-5.23, 0.54, 33.04], [-2.19, 3.71, 32.09], [-5.23, 0.54, 30.61], [-5.86, 2.66, 29.75], [-3.72, 2.13, 28.85], [-9.81, -4.21, 40.69], [-6.76, -1.05, 39.66], [-8.28, -2.63, 38.81], [-6.76, -1.05, 37.34], [-8.28, -2.64, 36.39], [-9.81, -4.22, 35.47], [-8.29, -2.64, 33.96], [-9.81, -4.22, 33.04], [-6.76, -1.04, 32.11], [-9.81, -4.23, 30.62], [-10.41, -2.11, 29.78], [-8.27, -2.64, 28.81], [-1.57, 1.6, 40.69], [-7.67, -4.75, 39.66], [-9.19, -6.32, 38.81], [-7.67, -4.75, 37.34], [-9.2, -6.33, 36.39], [-1.57, 1.59, 35.47], [-9.2, -6.34, 33.96], [-1.57, 1.59, 33.04], [-7.68, -4.75, 32.12], [-1.59, 1.59, 30.61], [-2.17, 3.71, 29.74], [-9.18, -6.34, 28.82], [-2.49, -2.1, 40.69], [-8.59, -8.44, 39.66], [-0.96, -0.51, 38.81], [-8.59, -8.44, 37.34], [-0.96, -0.52, 36.39], [-2.49, -2.1, 35.47], [-0.97, -0.52, 33.96], [-2.49, -2.1, 33.04], [-8.59, -8.44, 32.11], [-2.5, -2.1, 30.62], [-3.1, 0.0, 29.74], [-0.96, -0.53, 28.81], [-6.15, -3.16, 40.69], [-3.1, 0.01, 39.66], [-4.62, -1.57, 38.81], [-3.1, 0.01, 37.34], [-4.62, -1.58, 36.39], [-6.15, -3.16, 35.47], [-4.63, -1.58, 33.96], [-6.15, -3.16, 33.05], [-3.1, 0.01, 32.08], [-6.16, -3.16, 30.64], [-6.77, -1.04, 29.78], [-4.64, -1.59, 28.81], [-7.06, -6.86, 40.69], [-4.01, -3.69, 39.66], [-5.53, -5.27, 38.81], [-4.01, -3.69, 37.34], [-5.54, -5.28, 36.39], [-7.06, -6.86, 35.47], [-5.54, -5.28, 33.96], [-7.06, -6.86, 33.05], [-4.02, -3.69, 32.12], [-7.07, -6.87, 30.63], [-7.66, -4.75, 29.78], [-5.54, -5.28, 28.81]], "relaxed_positions_A": [[-7.35, -6.35, 7.31], [-5.53, -5.3, 10.4], [-7.32, -4.23, 13.54], [-7.32, -6.34, 16.53], [-5.49, -5.28, 19.52], [-7.12, -3.99, 22.68], [-7.37, -5.79, 25.86], [-9.18, -3.18, 7.31], [-7.36, -2.13, 10.4], [-9.15, -1.06, 13.54], [-9.15, -3.17, 16.53], [-7.32, -2.11, 19.52], [-8.99, -0.91, 22.56], [-9.51, -2.85, 25.73], [-11.01, -0.01, 7.31], [-9.19, 1.04, 10.4], [-10.98, 2.11, 13.54], [-10.98, 0.0, 16.53], [-9.15, 1.06, 19.52], [-10.87, 2.28, 22.5], [-10.75, 0.38, 25.49], [-5.52, -3.18, 7.31], [-3.7, -2.13, 10.4], [-5.49, -1.06, 13.54], [-5.49, -3.17, 16.53], [-3.66, -2.11, 19.52], [-5.21, -0.89, 22.68], [-5.02, -3.06, 25.79], [-7.35, -0.01, 7.31], [-5.53, 1.04, 10.4], [-7.32, 2.11, 13.54], [-7.32, 0.0, 16.53], [-5.49, 1.06, 19.52], [-7.17, 2.21, 22.69], [-7.09, -0.19, 25.76], [-9.18, 3.16, 7.31], [-7.36, 4.21, 10.4], [-9.15, 5.28, 13.54], [-9.15, 3.17, 16.53], [-7.32, 4.23, 19.52], [-9.06, 5.45, 22.55], [-9.05, 3.38, 25.61], [-3.69, -0.01, 7.31], [-1.87, 1.04, 10.4], [-3.66, 2.11, 13.54], [-3.66, 0.0, 16.53], [-1.83, 1.06, 19.52], [-3.49, 2.25, 23.1], [-3.37, 0.14, 26.22], [-5.52, 3.16, 7.31], [-3.7, 4.21, 10.4], [-5.49, 5.28, 13.54], [-5.49, 3.17, 16.53], [-3.66, 4.23, 19.52], [-5.39, 5.33, 22.62], [-5.56, 3.04, 26.15], [-7.35, 6.33, 7.31], [-5.53, 7.38, 10.4], [-7.32, 8.45, 13.54], [-7.32, 6.34, 16.53], [-5.49, 7.4, 19.52], [-7.1, 8.57, 22.61], [-7.34, 6.44, 25.64], [-0.03, -0.01, 7.31], [-11.02, 4.21, 10.4], [-9.15, -7.4, 13.54], [0.0, 0.0, 16.53], [-10.98, 4.23, 19.52], [-8.99, -7.19, 22.68], [-8.94, -8.97, 25.93], [-1.86, 3.16, 7.31], [-9.19, -5.3, 10.4], [-1.83, 5.28, 13.54], [-1.83, 3.17, 16.53], [-9.15, -5.28, 19.52], [-1.72, 5.38, 22.63], [-1.98, 3.5, 26.26], [-3.69, 6.33, 7.31], [-11.02, -2.13, 10.4], [-3.66, 8.45, 13.54], [-3.66, 6.34, 16.53], [-10.98, -2.11, 19.52], [-3.49, 8.53, 22.64], [-3.91, 6.53, 25.75], [-5.52, 9.5, 7.31], [-3.7, 10.55, 10.4], [-1.83, -1.06, 13.54], [-5.49, 9.51, 16.53], [-3.66, 10.57, 19.52], [-1.63, -0.9, 22.71], [-5.09, 9.88, 25.82], [-11.64, 2.12, 40.54], [-8.59, 5.29, 39.52], [-10.11, 3.71, 38.67], [-8.59, 5.29, 37.19], [-10.11, 3.7, 36.25], [-11.64, 2.12, 35.33], [-10.11, 3.7, 33.86], [-11.64, 2.12, 32.99], [-8.59, 5.29, 32.11], [-11.65, 2.11, 30.59], [-8.59, -8.46, 29.81], [-10.12, 3.71, 28.83], [-7.06, 6.88, 40.54], [-4.01, 10.05, 39.52], [-5.54, 8.47, 38.67], [-4.01, 10.05, 37.19], [-5.54, 8.46, 36.25], [-7.06, 6.88, 35.33], [-5.54, 8.46, 33.86], [-7.06, 6.87, 32.99], [-4.02, 10.04, 32.11], [-7.06, 6.87, 30.59], [-4.02, -3.69, 29.82], [-5.55, 8.45, 28.83], [-7.98, 3.18, 40.54], [-4.93, 6.35, 39.52], [-6.45, 4.77, 38.67], [-4.93, 6.35, 37.19], [-6.45, 4.76, 36.25], [-7.98, 3.18, 35.33], [-6.45, 4.76, 33.86], [-7.98, 3.18, 32.99], [-4.93, 6.35, 32.11], [-7.98, 3.18, 30.59], [-8.59, 5.29, 29.82], [-6.46, 4.78, 28.83], [-8.89, -0.52, 40.54], [-5.84, 2.65, 39.52], [-7.37, 1.07, 38.67], [-5.84, 2.65, 37.19], [-7.37, 1.06, 36.25], [-8.89, -0.52, 35.33], [-7.37, 1.06, 33.86], [-8.89, -0.52, 32.99], [-5.85, 2.65, 32.11], [-8.9, -0.52, 30.59], [-9.51, 1.59, 29.82], [-7.38, 1.07, 28.83], [-3.4, 7.94, 40.54], [-9.5, 1.59, 39.52], [-11.03, 0.01, 38.67], [-9.51, 1.59, 37.19], [-11.03, 0.0, 36.25], [-3.4, 7.93, 35.33], [-11.03, 0.01, 33.86], [-3.4, 7.93, 32.99], [-9.51, 1.59, 32.11], [-3.4, 7.93, 30.59], [-4.02, 10.04, 29.81], [-11.03, 0.0, 28.83], [-4.32, 4.24, 40.54], [-10.42, -2.11, 39.52], [-2.79, 5.83, 38.67], [-10.42, -2.11, 37.19], [-2.79, 5.82, 36.25], [-4.32, 4.23, 35.33], [-2.79, 5.82, 33.86], [-4.32, 4.23, 32.98], [-10.42, -2.11, 32.11], [-4.31, 4.23, 30.58], [-4.93, 6.35, 29.82], [-2.79, 5.82, 28.84], [-5.23, 0.54, 40.54], [-2.18, 3.71, 39.52], [-3.71, 2.13, 38.67], [-2.18, 3.71, 37.19], [-3.71, 2.12, 36.25], [-5.23, 0.54, 35.33], [-3.71, 2.12, 33.86], [-5.23, 0.54, 32.98], [-2.18, 3.7, 32.11], [-5.24, 0.54, 30.58], [-5.85, 2.66, 29.81], [-3.71, 2.13, 28.86], [-9.81, -4.22, 40.54], [-6.76, -1.05, 39.52], [-8.28, -2.63, 38.67], [-6.76, -1.05, 37.19], [-8.28, -2.64, 36.25], [-9.81, -4.22, 35.33], [-8.28, -2.64, 33.86], [-9.81, -4.22, 32.99], [-6.76, -1.05, 32.11], [-9.8, -4.22, 30.59], [-10.41, -2.11, 29.82], [-8.27, -2.64, 28.83], [-1.57, 1.6, 40.54], [-7.67, -4.75, 39.52], [-9.2, -6.33, 38.67], [-7.68, -4.75, 37.19], [-9.2, -6.34, 36.25], [-1.57, 1.59, 35.33], [-9.2, -6.33, 33.86], [-1.57, 1.59, 32.99], [-7.68, -4.75, 32.11], [-1.58, 1.59, 30.59], [-2.18, 3.7, 29.81], [-9.19, -6.34, 28.85], [-2.49, -2.1, 40.54], [-8.59, -8.45, 39.52], [-0.96, -0.51, 38.67], [-8.59, -8.45, 37.19], [-0.96, -0.52, 36.25], [-2.49, -2.11, 35.33], [-0.96, -0.52, 33.86], [-2.49, -2.11, 32.98], [-8.59, -8.45, 32.11], [-2.49, -2.11, 30.58], [-3.1, 0.01, 29.8], [-0.97, -0.53, 28.84], [-6.15, -3.16, 40.54], [-3.1, 0.01, 39.52], [-4.62, -1.57, 38.67], [-3.1, 0.01, 37.19], [-4.62, -1.58, 36.25], [-6.15, -3.16, 35.33], [-4.62, -1.58, 33.86], [-6.15, -3.16, 32.99], [-3.1, 0.01, 32.11], [-6.15, -3.16, 30.58], [-6.76, -1.04, 29.81], [-4.63, -1.58, 28.84], [-7.06, -6.86, 40.54], [-4.01, -3.69, 39.52], [-5.54, -5.27, 38.67], [-4.01, -3.69, 37.19], [-5.54, -5.28, 36.25], [-7.06, -6.86, 35.33], [-5.54, -5.28, 33.86], [-7.06, -6.86, 32.99], [-4.02, -3.69, 32.11], [-7.07, -6.87, 30.58], [-7.67, -4.75, 29.81], [-5.54, -5.28, 28.82]], "largest_force_eV_per_A": 0.034}, "run_times": ["structure search with the learned potential PET-MAD and D3 (235 atoms): 640 s on 16 vCPUs (AMD EPYC).", "r²SCAN+rVV10 potentials and edges of a bulk crystal in our DFT code (1 atoms): 9 s on 16 vCPUs (Intel Xeon).", "HSE06 band edges of a bulk crystal in our DFT code (1 atoms): 5 s on 16 vCPUs (AMD EPYC).", "r²SCAN+rVV10 relaxation of a slab in our DFT code, 3 runs (91 to 235 atoms): 75 to 721 s each on 16 vCPUs (Intel Xeon).", "r²SCAN+rVV10 single point of a slab in our DFT code (235 atoms): 421 s on 60 vCPUs (AMD EPYC).", "r²SCAN+rVV10 single point of a slab in our DFT code, 2 runs (91 to 144 atoms): 108 to 303 s each on 16 vCPUs (Intel Xeon)."]}